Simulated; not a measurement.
{"formula": "KSF5", "space_group": "Pnma", "property": "effective masses", "method": {"name": "r²SCAN without spin–orbit coupling or phonons, as the bare bands' conductivity masses, averaged over each edge's carriers at 300 K", "program": "The DFT code and BoltzTraP2 26.3.1", "known_error": "We have no test on bands as narrow as its holes', whose masses depend strongly on the functional, and whose real carriers often hop as small polarons, while in our tests the electrons' masses of 12 semiconductors were 8% off HSE06's."}, "notes": ["A carrier's mass is the harmonic mean over directions.", "The distance to the next band is the least at one k-point, among the states within 0.1 eV of the edge.", "The remaining notes are on the crystal's structure and ground state.", "The gap of a halide in r²SCAN is typically 25 to 35% too narrow, by our tests."], "caution": "The crystal's structure or ground state is in some doubt; see the notes after the results.", "values": {"electron_mass_mₑ": 1.4, "electron_masses_by_direction_mₑ": {"along a": 1.0, "along b": 1.6, "along c": 2.1}, "electron_density_of_states_mass_mₑ": 1.4, "effective_density_of_conduction_states_at_300_K_per_cm3": 4.3e+19, "conduction_bottom_at": "Γ", "distance_to_the_next_conduction_band_eV": 0.45, "hole_mass_mₑ": 13, "hole_masses_by_direction_mₑ": {"along c": 7.7, "along b": 14, "along a": 36}, "hole_density_of_states_mass_mₑ": 15, "effective_density_of_valence_states_at_300_K_per_cm3": 1.4e+21, "valence_top_at": "Γ", "distance_to_the_next_valence_band_eV": 0.0}, "structure": {"cell": {"a": 9.641, "b": 5.871, "c": 7.379}, "sites": [["K", "4c", 0.1562, 0.25, 0.1494], ["S", "4c", 0.0949, 0.25, 0.651], ["F", "4c", 0.2528, 0.25, 0.7195], ["F", "8d", 0.0715, 0.0369, 0.8179], ["F", "8d", 0.1504, 0.0427, 0.4984]], "relaxed_in": "r²SCAN", "starting_structure": "a guess, made by putting other elements into another crystal's structure, and relaxing or resizing it with learned potentials"}, "ground_state": {"method": "r²SCAN", "program": "dft", "energy_above_hull_meV_per_atom": 0, "magnetic_order": "none"}, "notes_on_the_results": {"notes": ["The remaining notes are on the crystal's structure and ground state.", "Learned potentials relaxed some other structures of this formula and put them higher, and DFT didn't calculate them, so one may still be lower."]}, "run_times": {"this_property": ["r²SCAN single point with band energies, 5 runs (28 atoms, 24 k-points): from 10 s (bands at 30 k-points) to 43 s (bands at 320 k-points) on 16 vCPUs (Intel Xeon), summing to 2.6 min.", "r²SCAN single point with band energies, 2 runs (28 atoms, 24 k-points): 20 s (bands at 10 k-points) and 21 s (bands at 1 k-point) on 4 vCPUs (Intel Xeon).", "BoltzTraP2, band interpolation and Boltzmann transport (28 atoms, 6 bands, 434 irreducible k-points): 12 s on 4 vCPUs (AMD EPYC).", "Together these used 46 vCPU-minutes."]}}